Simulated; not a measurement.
{"material": "I-42d ZnSnP₂(100) on I4₁/a BaWO₄(001)", "family": "junctions of semiconductors and insulators", "design": {"substrate": "BaWO4", "film": "ZnSnP2", "fit": 1}, "method": "One abrupt interface between two stoichiometric slabs in vacuum, at 0 K, with the film strained to the substrate. Indices are on the axes of each space group's standard setting. Each crystal was relaxed beforehand in r²SCAN+rVV10 in VASP. The learned potential PET-MAD ranked its faces and endings, and with D3 chose the arrangement, and but for magnetic metals and some other magnets set the film's thinning and inner displacements and each slab's far face, which DFT holds as they are. r²SCAN+rVV10 in our DFT code (PAW, 480 eV, dipole correction) relaxed up to 6 Å on each side of the interface, and the same atoms of each slab alone, for up to three pairs of endings. The values are those of the pair with the highest work of separation less the cost of its two cuts, which is the potential's less what the bare slabs gain in DFT. Band edges are those of the unstrained bulk crystals in HSE06, plus any spin–orbit shift from r²SCAN in VASP, lined up by the atoms' potentials in each slab's middle, and followed to the interface along any field there.", "check_against_measurements": {"summary": "The valence offsets were compared with published measurements on 103 pairs, whatever face was measured, and the conduction offsets on 40, many of them derived from measured gaps. They were 0.91 and 0.93 eV off (root mean square). Half of the valence offsets were within 0.38 eV, but 19 missed by over 1 eV, and the worst by 3.9 eV. Sorted afterwards, those with a face that is said to be made neutral by a partly filled plane, or with a warning of a field, did no better than predicting no change, and those with a gap of over 6 eV were about 1.2 eV off. The work and the dipole are unchecked. About a fifth of the library was added after this comparison: most of its magnets, ordered alloys and semimetals, every crystal of over 24 atoms, and those with Pr, Nd or a noble gas.", "properties": {"valence offset": {"bar": "missed, with a mean error in a change of 0.92 eV, against a bar of 0.35 and 1.76 for predicting no change", "least_change_taken_as_resolved": "0.95 eV"}, "conduction offset": {"bar": "missed, with a mean error in a change of 0.70 eV, against a bar of 0.35 and 1.42 for predicting no change", "least_change_taken_as_resolved": "0.95 eV"}}}, "warnings": ["Nothing tests how far the two crystals would react in time, or whether this interface could be grown. Other faces, endings or oxygen contents can give very different values."], "caution": "Some of these results are doubtful; see the notes after them.", "substrate": {"formula": "BaWO4", "space_group": "I4_1/a", "lattice_lengths_A": [5.609, 5.609, 12.56], "face": "(001)", "cells_in_the_ending": 1, "outer_planes_before_relaxing": "O₂, BaW at 1.0 Å, O₂ at 2.0 Å", "on_the_relaxed_bare_face": "each element's outermost atom lies at a depth of 0.0 Å for O, 0.9 Å for Ba and 1.0 Å for W", "hse06_gap_eV": 6.22, "r2scan_rvv10_gap_without_spin_orbit_coupling_eV": 5.19, "spin_orbit_coupling_included": true, "bare_ionisation_energy_eV": 8.03, "bare_electron_affinity_eV": 1.81}, "film": {"formula": "ZnSnP2", "space_group": "I-42d", "lattice_lengths_A": [5.631, 5.631, 11.285], "face": "(100)", "cells_in_the_ending": 1, "outer_planes_before_relaxing": "P₂, Zn₂Sn₂ at 1.5 Å, P₄ at 2.9 Å (the cut goes through a plane of P₄, and leaves it partly filled, with P₂)", "on_the_relaxed_bare_face": "each element's outermost atom lies at a depth of 0.0 Å for P, 1.4 Å for Sn and 1.7 Å for Zn", "note": "The lattice lengths are the unstrained crystal's, and the bare levels the strained film's.", "hse06_gap_eV": 1.72, "r2scan_rvv10_gap_without_spin_orbit_coupling_eV": 1.29, "spin_orbit_coupling_included": true, "bare_ionisation_energy_eV": 5.55, "bare_electron_affinity_eV": 3.83}, "fit": "1 cell of ZnSnP₂(100) on 2 of BaWO₄(001), with [010] along [100], in 62.9 Å² and 136 atoms; the film is strained by −0.4% and −0.6% in the plane and +0.5% along its normal", "values": {"valence_offset_eV": 2.47, "conduction_offset_eV": -2.03, "work_of_separation_J_per_m2": 0.36, "shortest_distance_across_A": 3.08, "interface_dipole_eV": -0.01, "alignment": "straddling (type I), with the lower conduction edge in ZnSnP₂ and the higher valence edge in ZnSnP₂"}, "standard_errors": {}, "definitions": {"valence_offset_eV": "The film's valence edge less the substrate's.", "conduction_offset_eV": "The film's conduction edge less the substrate's.", "work_of_separation_J_per_m2": "The energy to part the interface into two relaxed slabs, with the film still strained.", "shortest_distance_across_A": "The shortest distance between an atom of the substrate and one of the film.", "interface_dipole_eV": "How far joining raises the film's levels against the substrate's, from where a common vacuum level puts them."}, "search": ["the learned potential PET-MAD, with D3's dispersion, relaxed 32 placings, and has a work of separation of 0.36 J/m² for this one", "BaWO₄ ends, before relaxing and in one cell of its face, in O₂, BaW at 1.0 Å, O₂ at 2.0 Å", "ZnSnP₂ ends, before relaxing and in one cell of its face, in P₂, Zn₂Sn₂ at 1.5 Å, P₄ at 2.9 Å (the cut goes through a plane of P₄, and leaves it partly filled, with P₂)"], "other_endings": [], "bonding": "shortest distance across 3.08 Å (P–O, the film's atom first); contacts within 1.17 times their covalent radii and 0.7 Å of both atoms' shortest: P–Ba 3.2 per nm² at 3.39–3.41 Å, Sn–Ba 1.6 per nm² at 4.06 Å", "structure": {"cell_A": [[5.609, 0.0, 0.0], [0.0, 11.218, 0.0], [0.0, 0.0, 56.0]], "symbols": "O O Ba W O O O O Ba W O O O O Ba W O O O O Ba W O O O O Ba W O O O O Ba W O O O O Ba W O O O O Ba W O O O O Ba W O O O O Ba W O O O O Ba W O O O O Ba W O O P P Zn Zn Sn Sn P P P P Zn Zn Sn Sn P P P P Zn Zn Sn Sn P P P P Zn Zn Sn Sn P P P P Zn Zn Sn Sn P P P P Zn Zn Sn Sn P P P P Zn Zn Sn Sn P P P P Zn Zn Sn Sn P P", "substrate_atoms": 72, "positions_from_the_learned_potential_A": [[1.21, 3.6, 7.07], [4.38, 2.01, 7.08], [2.81, 11.22, 8.0], [5.61, 2.8, 8.08], [4.8, 4.11, 9.03], [0.81, 1.49, 9.01], [3.53, 1.51, 10.15], [2.08, 4.1, 10.15], [0.0, 0.0, 11.14], [2.81, 2.8, 11.14], [1.51, 2.09, 12.14], [4.1, 3.52, 12.14], [4.1, 0.72, 13.28], [1.51, 4.89, 13.28], [0.0, 2.8, 14.28], [2.8, 0.0, 14.28], [2.09, 1.3, 15.28], [3.52, 4.31, 15.28], [0.72, 4.31, 16.42], [4.89, 1.3, 16.42], [2.8, 2.8, 17.42], [0.0, 0.0, 17.42], [4.31, 4.89, 18.42], [1.3, 0.72, 18.42], [1.3, 3.52, 19.56], [4.31, 2.09, 19.56], [2.81, 0.0, 20.58], [5.61, 2.81, 20.55], [4.88, 4.09, 21.55], [0.71, 1.5, 21.54], [3.53, 1.54, 22.77], [2.0, 4.13, 22.61], [0.0, 0.01, 23.69], [2.73, 2.88, 23.67], [1.37, 2.26, 24.63], [3.88, 3.77, 24.7], [1.21, 9.21, 7.07], [4.38, 7.62, 7.08], [2.81, 5.61, 8.0], [5.61, 8.41, 8.08], [4.8, 9.71, 9.03], [0.81, 7.1, 9.01], [3.53, 7.12, 10.15], [2.08, 9.71, 10.15], [0.0, 5.61, 11.14], [2.81, 8.41, 11.14], [1.51, 7.7, 12.14], [4.1, 9.13, 12.14], [4.1, 6.33, 13.28], [1.51, 10.5, 13.28], [0.0, 8.41, 14.28], [2.8, 5.61, 14.28], [2.09, 6.9, 15.28], [3.52, 9.92, 15.28], [0.72, 9.92, 16.42], [4.89, 6.9, 16.42], [2.8, 8.41, 17.42], [0.0, 5.61, 17.42], [4.31, 10.5, 18.42], [1.3, 6.33, 18.42], [1.3, 9.13, 19.56], [4.31, 7.7, 19.56], [2.81, 5.61, 20.52], [0.0, 8.41, 20.55], [4.9, 9.71, 21.54], [0.74, 7.12, 21.55], [3.63, 7.08, 22.6], [2.07, 9.66, 22.74], [0.01, 5.59, 23.67], [2.88, 8.33, 23.64], [1.75, 7.46, 24.69], [4.22, 8.98, 24.61], [0.43, 4.82, 48.93], [4.54, 6.44, 48.89], [5.14, 8.03, 47.29], [3.17, 0.77, 47.03], [5.0, 2.8, 47.5], [2.54, 5.58, 47.47], [4.1, 9.95, 46.26], [1.28, 1.7, 46.08], [1.22, 7.17, 45.99], [3.97, 4.34, 45.79], [2.61, 2.96, 44.56], [5.44, 5.76, 44.63], [2.68, 8.61, 44.61], [5.51, 0.16, 44.65], [1.24, 4.36, 43.32], [4.17, 7.17, 43.19], [3.92, 1.55, 43.19], [1.24, 9.97, 43.07], [5.45, 8.57, 41.78], [2.64, 0.15, 41.78], [5.45, 2.96, 41.78], [2.65, 5.76, 41.78], [4.04, 9.97, 40.49], [1.37, 1.56, 40.36], [1.12, 7.16, 40.36], [4.05, 4.36, 40.24], [2.65, 2.96, 38.95], [5.45, 5.76, 38.95], [2.65, 8.57, 38.95], [5.45, 0.15, 38.95], [1.24, 4.36, 37.66], [4.17, 7.17, 37.53], [3.92, 1.55, 37.53], [1.24, 9.97, 37.41], [5.45, 8.57, 36.12], [2.64, 0.15, 36.12], [5.45, 2.96, 36.12], [2.65, 5.76, 36.12], [4.04, 9.97, 34.83], [1.37, 1.56, 34.7], [1.12, 7.16, 34.7], [4.05, 4.36, 34.58], [2.65, 2.96, 33.29], [5.45, 5.76, 33.29], [2.65, 8.57, 33.29], [5.45, 0.15, 33.29], [1.24, 4.36, 32.0], [4.15, 7.1, 31.86], [3.91, 1.57, 31.88], [1.28, 9.99, 31.78], [5.5, 8.55, 30.56], [2.66, 0.16, 30.44], [5.42, 3.0, 30.47], [2.57, 5.75, 30.4], [4.12, 9.9, 29.31], [1.29, 1.59, 29.08], [1.2, 7.32, 29.0], [4.01, 4.35, 28.79], [2.95, 2.49, 27.73], [4.92, 6.39, 28.04], [3.1, 8.37, 27.55], [5.57, 11.18, 27.71], [3.59, 0.8, 26.27], [2.05, 10.41, 26.28]], "relaxed_positions_A": [[1.21, 3.6, 7.07], [4.38, 2.01, 7.08], [2.81, 11.22, 8.0], [5.61, 2.8, 8.08], [4.8, 4.11, 9.03], [0.81, 1.49, 9.01], [3.53, 1.51, 10.15], [2.08, 4.1, 10.15], [0.0, 0.0, 11.14], [2.81, 2.8, 11.14], [1.51, 2.09, 12.14], [4.1, 3.52, 12.14], [4.1, 0.72, 13.28], [1.51, 4.89, 13.28], [0.0, 2.8, 14.28], [2.8, 0.0, 14.28], [2.09, 1.3, 15.28], [3.52, 4.31, 15.28], [0.72, 4.31, 16.42], [4.89, 1.3, 16.42], [2.8, 2.8, 17.42], [0.0, 0.0, 17.42], [4.31, 4.89, 18.42], [1.3, 0.72, 18.42], [1.3, 3.52, 19.56], [4.31, 2.09, 19.56], [2.81, 0.0, 20.58], [5.61, 2.81, 20.55], [4.87, 4.1, 21.55], [0.7, 1.5, 21.54], [3.52, 1.55, 22.76], [1.99, 4.13, 22.59], [0.0, 0.01, 23.68], [2.72, 2.89, 23.67], [1.37, 2.26, 24.63], [3.87, 3.78, 24.69], [1.21, 9.21, 7.07], [4.38, 7.62, 7.08], [2.81, 5.61, 8.0], [5.61, 8.41, 8.08], [4.8, 9.71, 9.03], [0.81, 7.1, 9.01], [3.53, 7.12, 10.15], [2.08, 9.71, 10.15], [0.0, 5.61, 11.14], [2.81, 8.41, 11.14], [1.51, 7.7, 12.14], [4.1, 9.13, 12.14], [4.1, 6.33, 13.28], [1.51, 10.5, 13.28], [0.0, 8.41, 14.28], [2.8, 5.61, 14.28], [2.09, 6.9, 15.28], [3.52, 9.92, 15.28], [0.72, 9.92, 16.42], [4.89, 6.9, 16.42], [2.8, 8.41, 17.42], [0.0, 5.61, 17.42], [4.31, 10.5, 18.42], [1.3, 6.33, 18.42], [1.3, 9.13, 19.56], [4.31, 7.7, 19.56], [2.8, 5.61, 20.52], [0.0, 8.41, 20.56], [4.9, 9.71, 21.55], [0.74, 7.12, 21.56], [3.63, 7.09, 22.59], [2.07, 9.66, 22.73], [0.0, 5.6, 23.68], [2.88, 8.33, 23.64], [1.75, 7.46, 24.69], [4.22, 8.98, 24.61], [0.44, 4.82, 48.92], [4.54, 6.44, 48.89], [5.14, 8.03, 47.28], [3.17, 0.77, 47.03], [5.0, 2.81, 47.5], [2.54, 5.59, 47.46], [4.1, 9.96, 46.26], [1.28, 1.71, 46.08], [1.23, 7.17, 45.99], [3.98, 4.34, 45.79], [2.61, 2.96, 44.56], [5.45, 5.76, 44.62], [2.68, 8.61, 44.6], [5.51, 0.16, 44.64], [1.25, 4.36, 43.31], [4.18, 7.17, 43.19], [3.93, 1.56, 43.19], [1.25, 9.97, 43.07], [5.45, 8.57, 41.77], [2.65, 0.15, 41.77], [5.45, 2.96, 41.78], [2.65, 5.76, 41.78], [4.05, 9.97, 40.48], [1.37, 1.56, 40.36], [1.12, 7.16, 40.36], [4.05, 4.36, 40.24], [2.65, 2.96, 38.95], [5.45, 5.76, 38.95], [2.65, 8.57, 38.95], [5.45, 0.15, 38.95], [1.25, 4.36, 37.65], [4.18, 7.17, 37.53], [3.93, 1.56, 37.53], [1.25, 9.97, 37.41], [5.45, 8.57, 36.12], [2.65, 0.15, 36.12], [5.45, 2.96, 36.12], [2.65, 5.76, 36.12], [4.05, 9.97, 34.82], [1.37, 1.56, 34.7], [1.12, 7.16, 34.7], [4.05, 4.36, 34.58], [2.65, 2.96, 33.29], [5.45, 5.76, 33.29], [2.65, 8.57, 33.29], [5.45, 0.15, 33.29], [1.25, 4.36, 31.99], [4.14, 7.1, 31.85], [3.91, 1.57, 31.87], [1.28, 9.98, 31.77], [5.51, 8.53, 30.56], [2.67, 0.15, 30.43], [5.41, 3.02, 30.46], [2.56, 5.75, 30.38], [4.12, 9.89, 29.31], [1.3, 1.59, 29.09], [1.2, 7.32, 28.97], [4.01, 4.35, 28.77], [2.96, 2.48, 27.75], [4.93, 6.38, 28.01], [3.1, 8.37, 27.54], [5.58, 11.18, 27.73], [3.6, 0.8, 26.28], [2.05, 10.41, 26.28]], "largest_force_eV_per_A": 0.028}, "notes_on_the_results": {"known_limit": "Our DFT code often warns that a k-mesh, which is shifted off Γ, lacks the crystal's symmetry. For 107 bulk crystals with that warning, the HSE06 gaps were within 0.1 eV of VASP's. Its effect on the slabs is untested. ", "warnings": ["ZnSnP₂'s bare levels, and so the dipole, are those of its partly filled plane, and may be far from a real surface's. So may the line-up, where the crystals hardly bond."]}, "run_times": ["structure search with the learned potential PET-MAD and D3 (136 atoms): 284 s on 16 vCPUs (Intel Xeon).", "r²SCAN+rVV10 potentials and edges of a bulk crystal in our DFT code, 2 runs (8 to 12 atoms): 6 to 7 s each on 16 vCPUs (AMD EPYC).", "HSE06 band edges of a bulk crystal in our DFT code, 2 runs (8 to 12 atoms): 9 to 25 s each on 16 vCPUs (AMD EPYC, Intel Xeon).", "r²SCAN+rVV10 relaxation of a slab in our DFT code, 3 runs (64 to 136 atoms): 104 to 371 s each on 16 vCPUs (Intel Xeon).", "r²SCAN+rVV10 single point of a slab in our DFT code, 3 runs (64 to 136 atoms): 67 to 232 s each on 16 vCPUs (Intel Xeon)."]}